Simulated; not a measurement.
{"formula": "ScNb3S6", "space_group": "P6_322", "property": "band gap", "method": {"name": "HSE06, without phonons or spin–orbit coupling, but for the values that name the coupling", "program": "dft", "known_error": "In our tests on 27 semiconductors to which it gave under 1 eV, HSE06 missed the measured gap by 0.2 eV on average."}, "notes": ["HSE06's band edges were sought on its k-mesh, at points where the ground state's bands lie at or near their edges, and where its own levels pointed to a narrower gap. So a place that symmetry doesn't fix is usually taken from those bands, and is only rough.", "Coordinates of k are in the reciprocal axes of the conventional cell."], "structure": {"cell": {"a": 5.809, "c": 12.968}, "sites": [["Sc", "2c", "1/3", "2/3", 0.25], ["Nb", "2a", 0, 0, 0], ["Nb", "4f", "1/3", "2/3", 0.5012], ["S", "12i", -0.0003, 0.3317, 0.1212]], "relaxed_in": "r²SCAN", "starting_structure": "a guess, made by putting other elements into another crystal's structure, and relaxing or resizing it with learned potentials"}, "values": {"band_gap_eV": 0.72, "gap_type": "indirect", "valence_top_at": "Γ", "conduction_bottom_at": "M", "least_direct_gap_eV": 1.18, "least_direct_gap_at": "near k = (0, 0, 0.14)", "band_gap_with_spin_orbit_eV": 0.72}, "ground_state": {"method": "r²SCAN", "program": "dft", "energy_above_hull_meV_per_atom": 0, "band_gap_eV": 0.37, "magnetic_order": "none"}, "notes_on_the_results": {"notes": ["Spin–orbit coupling doesn't change the gap in r²SCAN on this structure, and so is taken not to change HSE06's."]}, "run_times": {"this_property": ["HSE06 single point with band energies (20 atoms, 75 k-points, bands at 6 k-points): 63 s on 16 vCPUs (AMD EPYC).", "HSE06 single point (20 atoms, 75 k-points): 29 s on 16 vCPUs (AMD EPYC).", "r²SCAN+SOC single point with band energies (20 atoms, 75 k-points, with a search for the band edges over many further k-points): 57 s on 16 vCPUs (AMD EPYC).", "Together these used 40 vCPU-minutes.", "Of these, the runs added for a study of the band edges with spin–orbit coupling (methods run: r²SCAN+SOC) used 15 vCPU-minutes.", "A calculation may also rest on runs that weren't added for it."]}}